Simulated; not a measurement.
{"formula": "FrNH2", "space_group": "P2_1/m", "property": "orbital make-up of the electronic states", "method": {"name": "r²SCAN, with Löwdin's projections of the states", "program": "our DFT code", "known_error": "In our tests on 61 crystals, our DFT code and VASP agreed within 0.05 eV on a centre and 1 point on a share nine times in ten, but another choice of orbitals often changes a share by 10 to 60% of itself, and typically moves a centre by 0.1 eV, or by 0.3 for an early metal's d and 0.7 for a metal's p."}, "notes": ["Our DFT code projects the states on free atoms' orbitals, made orthogonal by Löwdin's method, and our own script averages over energy, so counts and shares are approximate.", "A shell's centre is the mean energy of the middle 80% of its filled states, over all its element's atoms, and its marks are the means around their 10% and 90% points. Its count includes its share of the bonds, so a formally empty shell has one too.", "What a shell has below the lowest energy that is counted, as in the 2s bands of N, O and F, is left out, so its count can be short.", "Energies are from the valence-band top, and states are counted down to −12 eV. A shell may have gaps between its marks, so its centre is a mean and needn't be a level. Weight in a distant band can pull a mark far out, and the centre too.", "The shares of the highest filled and the lowest empty state are means over any states that are degenerate with them. Those within 0.3 eV can differ, since a flatter band nearby can outweigh that state.", "The values leave out spin–orbit coupling.", "The remaining notes are on the crystal's structure and ground state.", "Nearly all the compounds of Fr from which the hull is built are copies of like elements' compounds, so a missing competing phase is likelier than usual.", "The gap in r²SCAN is typically 20 to 30% too narrow, by our tests."], "caution": "Some of these results are doubtful; see the notes after them.", "structure": {"cell": {"a": 5.276, "b": 4.35, "c": 6.84, "beta": 101.99}, "sites": [["Fr", "2e", 0.1828, 0.25, 0.2924], ["N", "2e", 0.2721, 0.25, 0.7785], ["H", "4f", 0.358, 0.0682, 0.8621]], "relaxed_in": "r²SCAN", "starting_structure": "a guess, made by putting other elements into another crystal's structure, with its cell estimated from like compounds, by learned potentials and a fit to DFT's volumes"}, "values": {"filled_shells": {"N 2p": {"electrons_per_atom": 4.5, "centre_eV": -2.46, "lower_mark_eV": -6.3, "upper_mark_eV": -0.3}, "H 1s": {"electrons_per_atom": 0.4, "centre_eV": -5.71, "lower_mark_eV": -7.4, "upper_mark_eV": -3.1}}, "shares_within_0.3_eV_of_the_valence_band_top_percent": {"N 2p": 92, "the rest": 8}, "shares_within_0.3_eV_of_the_conduction_band_bottom_percent": {"H 1s": 5, "N 2p": 4, "the rest": 92}, "shares_of_the_highest_filled_state_percent": {"N 2p": 94, "the rest": 6}, "shares_of_the_lowest_empty_state_percent": {"H 1s": 4, "N 2p": 1, "the rest": 94}}, "ground_state": {"method": "r²SCAN", "program": "our DFT code", "energy_above_hull_meV_per_atom": 0, "magnetic_order": "none"}, "notes_on_the_results": {"notes": ["The rest of the states lies in shells that aren't named, such as most elements' outer s, or in no orbital, as between the atoms. At the conduction-band bottom it is so large that the named shells are a poor description. Most metals' empty p shells aren't projected on, so their neighbours' counts and shares take in part of that weight."]}, "run_times": {"this_property": ["Our DFT code, r²SCAN single point with density of states (8 atoms, 120 k-points, 1,287-point k-mesh for the density of states): 26 s on 16 vCPUs (Intel Xeon)."]}}